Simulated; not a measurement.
{"material": "Pm-3m YAg(110) on P-3m1 Ge₂Sb₂Te₅(0001)", "family": "metals on semiconductors and insulators", "design": {"substrate": "Ge2Sb2Te5", "film": "YAg", "fit": 1}, "method": "One abrupt interface between two stoichiometric slabs in vacuum, at 0 K, with the film strained to the substrate. Indices are on the axes of each space group's standard setting. Each crystal was relaxed beforehand in r²SCAN+rVV10 in VASP. The learned potential PET-MAD ranked its faces and endings, and with D3 chose the arrangement, and but for magnetic metals and some other magnets set the film's thinning and inner displacements and each slab's far face, which DFT holds as they are. r²SCAN+rVV10 in our DFT code (PAW, 480 eV, dipole correction) relaxed up to 6 Å on each side of the interface, and the same atoms of each slab alone, for up to three pairs of endings. The values are those of the pair with the highest work of separation less the cost of its two cuts, which is the potential's less what the bare slabs gain in DFT. Band edges are those of the unstrained bulk crystals in HSE06, plus any spin–orbit shift from r²SCAN in VASP, lined up by the atoms' potentials in each slab's middle, and followed to the interface along any field there.", "check_against_measurements": {"summary": "The barriers were compared with published measurements on 249 pairs, whatever face was measured and with a pair's two barriers related by its measured gap, and were 0.45 eV off for electrons and 0.53 for holes (root mean square), with the largest misses on wide gaps. Their differences between two substrates under one metal beat predicting none, though for electrons only narrowly without the gaps of over 5 eV, but those between two metals on one substrate didn't: they were 0.44 eV off against 0.38, though 70% of those measured at 0.2 eV or more had the right sign. The works were compared with those of 62 pairs, mostly from liquid drops on ceramics or glass and then raised by 28% (the median by which the solid metals' calculated surface energies exceed their liquids' measured surface tensions), and were 0.76 J/m² too high on average, most of all on nitrides, SiC and diamond, and their differences were worse than predicting none (1.04 against 0.54 J/m²). The dipole is unchecked. Where two metals' barriers were calculated to differ by 0.65 eV or more, the measured difference was typically a third of that, so a ranking of metals is the calculation's, and may not hold in real contacts. The 25 electron barriers that were calculated at 0.6 eV or less, with 1.5 eV or more for holes, were 0.5 eV too low on average. About a fifth of the library was added after this comparison: most of its magnets, ordered alloys and semimetals, every crystal of over 24 atoms, and those with Pr, Nd or a noble gas. Eleven electron barriers with those metals, seven of them Cr's, were then 0.77 eV off, or 0.43 without Cr on BN, which was 2.2 eV too low. Three more were stopped unfinished.", "properties": {"electron barrier": {"bar": "missed, with an error in a change of substrate of 0.63 eV, against a bar of 0.40 and 1.31 for predicting no change", "least_change_taken_as_resolved": "0.65 eV"}, "hole barrier": {"bar": "missed, with an error in a change of substrate of 0.80 eV, against a bar of 0.40 and 1.71 for predicting no change", "least_change_taken_as_resolved": "0.8 eV"}}, "failed": {"a barrier's change between two metals on one substrate": "an error of 0.44 eV, against a bar of 0.40 and 0.38 for predicting no change", "work of separation": "an error in a change of 1.04 J/m², against a bar of 0.45 and 0.54 for predicting no change"}}, "known_limit": "Against measurements of liquid metals on crystals with a gap, this method's works of separation did worse than predicting no change. They are those of ideal, clean faces, and can be many times the measured ones, above all on diamond, SiC and nitrides.", "warnings": ["Spin–orbit coupling may close or invert Ge₂Sb₂Te₅'s gap, which these edges don't allow for, so they may be out by a few tenths of an eV.", "Ge₂Sb₂Te₅ is a small ordered cell, which stands for a crystal whose mixed atoms are usually disordered. Its gap and band edges may differ from a random one's by a few tenths of an eV.", "Nothing tests how far the two crystals would react in time, or whether this interface could be grown. Other faces, endings or oxygen contents can give very different values."], "caution": "Some of these results are doubtful; see the notes after them.", "substrate": {"formula": "Ge2Sb2Te5", "space_group": "P-3m1", "lattice_lengths_A": [4.243, 4.243, 17.33], "face": "(0001)", "cells_in_the_ending": 1, "outer_planes_before_relaxing": "Te, Sb at 1.7 Å", "on_the_relaxed_bare_face": "each element's outermost atom lies at a depth of 0.0 Å for Te, 1.7 Å for Sb and 5.4 Å for Ge", "hse06_gap_eV": 0.33, "r2scan_rvv10_gap_without_spin_orbit_coupling_eV": 0.37, "spin_orbit_coupling_included": true, "bare_ionisation_energy_eV": 4.66, "bare_electron_affinity_eV": 4.33}, "film": {"formula": "YAg", "space_group": "Pm-3m", "lattice_lengths_A": [3.61, 3.61, 3.61], "face": "(110)", "cells_in_the_ending": 1, "outer_planes_before_relaxing": "YAg, YAg at 2.6 Å", "on_the_relaxed_bare_face": "each element's outermost atom lies at a depth of 0.0 Å for Y and 0.1 Å for Ag", "note": "The lattice lengths are the unstrained crystal's, and the bare levels the strained film's.", "bare_work_function_eV": 3.38}, "fit": "4 cells of YAg(110) on 5 of Ge₂Sb₂Te₅(0001), with [001] along [1-100], in 78.0 Å² and 130 atoms; the film is strained by +3.9% and +1.8% in the plane and −2.3% along its normal", "values": {"electron_barrier_eV": -0.21, "hole_barrier_eV": 0.54, "work_of_separation_J_per_m2": 1.32, "shortest_distance_across_A": 2.76, "interface_dipole_eV": -0.74}, "standard_errors": {"electron_barrier_eV": 0.21, "hole_barrier_eV": 0.21, "interface_dipole_eV": 0.21}, "definitions": {"electron_barrier_eV": "The substrate's conduction edge less the Fermi level.", "hole_barrier_eV": "The Fermi level less the substrate's valence edge.", "work_of_separation_J_per_m2": "The energy to part the interface into two relaxed slabs, with the film still strained.", "shortest_distance_across_A": "The shortest distance between an atom of the substrate and one of the film.", "interface_dipole_eV": "How far joining raises the film's levels against the substrate's, from where a common vacuum level puts them.", "standard_errors": "Rough allowances for tied endings, a field in a slab, charge in r²SCAN's bands or a semimetal's gap on the k-mesh. They aren't statistical, and leave out the method's own error."}, "search": ["the learned potential PET-MAD, with D3's dispersion, relaxed 32 placings, and has a work of separation of 1.53 J/m² for this one", "Ge₂Sb₂Te₅ ends, before relaxing and in one cell of its face, in Te, Sb at 1.7 Å", "YAg ends, before relaxing and in one cell of its face, in YAg, YAg at 2.6 Å"], "other_endings": [], "bonding": "shortest distance across 2.76 Å (Ag–Te, the film's atom first); contacts within 1.17 times their covalent radii and 0.7 Å of both atoms' shortest: Ag–Te 5.1 per nm² at 2.76–3.09 Å, Y–Te 12.8 per nm² at 3.08–3.44 Å", "structure": {"cell_A": [[0.0, 7.35, 0.0], [-10.608, -3.675, 0.0], [0.0, 0.0, 57.6]], "symbols": "Te Sb Te Ge Te Ge Te Sb Te Te Sb Te Ge Te Ge Te Sb Te Te Sb Te Ge Te Ge Te Sb Te Te Sb Te Ge Te Ge Te Sb Te Te Sb Te Ge Te Ge Te Sb Te Te Sb Te Ge Te Ge Te Sb Te Te Sb Te Ge Te Ge Te Sb Te Te Sb Te Ge Te Ge Te Sb Te Te Sb Te Ge Te Ge Te Sb Te Te Sb Te Ge Te Ge Te Sb Te Y Ag Y Ag Y Ag Y Ag Y Ag Y Ag Y Ag Y Ag Y Ag Y Ag Y Ag Y Ag Y Ag Y Ag Y Ag Y Ag Y Ag Y Ag Y Ag Y Ag", "substrate_atoms": 90, "positions_from_the_learned_potential_A": [[-6.36, 1.23, 6.75], [-8.48, 0.0, 8.45], [-8.48, 2.45, 10.47], [-6.36, 1.22, 12.13], [-8.49, -0.0, 13.85], [-8.49, 2.45, 15.57], [-6.36, 1.22, 17.22], [-8.49, -0.0, 19.25], [-8.49, 2.45, 20.96], [-6.36, 1.22, 24.07], [-8.49, -0.0, 25.77], [-8.49, 2.45, 27.8], [-6.36, 1.22, 29.46], [-8.49, -0.0, 31.18], [-8.49, 2.45, 32.9], [-6.39, 1.28, 34.73], [-8.48, -0.06, 36.6], [-8.5, 2.48, 38.53], [-2.12, 1.23, 6.75], [-4.24, 0.0, 8.45], [-4.24, 2.45, 10.47], [-2.12, 1.22, 12.13], [-4.24, -0.0, 13.85], [-4.24, 2.45, 15.57], [-2.12, 1.22, 17.22], [-4.24, -0.0, 19.25], [-4.24, 2.45, 20.96], [-2.12, 1.22, 24.07], [-4.24, -0.0, 25.77], [-4.24, 2.45, 27.8], [-2.12, 1.22, 29.46], [-4.24, -0.0, 31.18], [-4.24, 2.45, 32.9], [-2.12, 1.27, 34.73], [-4.25, -0.08, 36.52], [-4.25, 2.47, 38.32], [-4.24, 4.9, 6.75], [-6.36, 3.68, 8.45], [-6.36, -1.22, 10.47], [-4.24, 4.9, 12.13], [-6.36, 3.67, 13.85], [-6.36, -1.22, 15.57], [-4.24, 4.9, 17.22], [-6.36, 3.67, 19.25], [-6.36, -1.22, 20.96], [-4.24, 4.9, 24.07], [-6.36, 3.67, 25.77], [-6.36, -1.22, 27.8], [-4.24, 4.9, 29.46], [-6.36, 3.67, 31.18], [-6.36, -1.22, 32.9], [-4.24, 4.84, 34.76], [-6.38, 3.68, 36.58], [-6.21, -1.19, 38.6], [-8.48, -2.45, 6.75], [-10.6, -3.67, 8.45], [-10.61, -1.22, 10.47], [-8.49, -2.45, 12.13], [0.0, 0.0, 13.85], [0.0, 2.45, 15.57], [-8.49, -2.45, 17.22], [0.0, 0.0, 19.25], [0.0, 2.45, 20.96], [-8.49, -2.45, 24.07], [0.0, 0.0, 25.77], [0.0, 2.45, 27.8], [-8.49, -2.45, 29.46], [0.0, 0.0, 31.18], [0.0, 2.45, 32.9], [-8.56, -2.44, 34.76], [-0.02, 7.29, 36.6], [-10.6, -1.19, 38.55], [-10.6, 1.23, 6.75], [-2.12, 3.68, 8.45], [-2.12, 6.13, 10.47], [0.0, 4.9, 12.13], [-2.12, 3.67, 13.85], [-2.12, 6.12, 15.57], [0.0, 4.9, 17.22], [-2.12, 3.67, 19.25], [-2.12, 6.12, 20.96], [0.0, 4.9, 24.07], [-2.12, 3.67, 25.77], [-2.12, 6.12, 27.8], [0.0, 4.9, 29.46], [-2.12, 3.67, 31.18], [-2.12, 6.12, 32.9], [-10.55, 1.24, 34.77], [-2.12, 3.68, 36.58], [-2.27, 6.16, 38.6], [-4.22, 0.6, 50.85], [-1.58, 6.11, 50.73], [-1.57, 0.59, 48.39], [-4.23, -1.25, 48.47], [-4.22, 0.59, 45.91], [-1.57, 6.1, 45.91], [-1.59, 0.61, 43.48], [-4.22, -1.22, 43.2], [-4.22, 0.53, 40.66], [-1.49, 6.09, 41.25], [-9.53, -3.08, 50.85], [-6.88, 2.43, 50.73], [-6.88, 4.26, 48.39], [-9.53, 2.43, 48.47], [-9.52, -3.08, 45.91], [-6.87, 2.43, 45.91], [-6.86, 4.24, 43.48], [-9.55, 2.44, 43.27], [-9.54, -3.06, 40.8], [-6.82, 2.45, 41.12], [-4.22, 4.27, 50.85], [-1.58, 2.43, 50.73], [-1.57, 4.26, 48.39], [-4.23, 2.43, 48.47], [-4.22, 4.27, 45.91], [-1.57, 2.43, 45.91], [-1.59, 4.25, 43.48], [-4.22, 2.42, 43.16], [-4.22, 4.35, 40.68], [-1.61, 2.45, 41.13], [-9.53, 0.6, 50.85], [-6.88, -1.24, 50.73], [-6.88, 0.59, 48.39], [-9.53, -1.25, 48.47], [-9.52, 0.59, 45.91], [-6.87, -1.25, 45.91], [-6.85, 0.61, 43.47], [-9.5, -1.23, 43.27], [-9.51, 0.61, 40.8], [-6.96, -1.27, 41.26]], "relaxed_positions_A": [[-6.36, 1.23, 6.75], [-8.48, 0.0, 8.45], [-8.48, 2.45, 10.47], [-6.36, 1.22, 12.13], [-8.49, 0.0, 13.85], [-8.49, 2.45, 15.57], [-6.36, 1.22, 17.22], [-8.49, 0.0, 19.25], [-8.49, 2.45, 20.96], [-6.36, 1.22, 24.07], [-8.49, 0.0, 25.77], [-8.49, 2.45, 27.8], [-6.36, 1.22, 29.46], [-8.49, 0.0, 31.18], [-8.49, 2.45, 32.9], [-6.38, 1.27, 34.6], [-8.46, -0.14, 36.6], [-8.48, 2.48, 38.5], [-2.12, 1.23, 6.75], [-4.24, 0.0, 8.45], [-4.24, 2.45, 10.47], [-2.12, 1.22, 12.13], [-4.24, 0.0, 13.85], [-4.24, 2.45, 15.57], [-2.12, 1.22, 17.22], [-4.24, 0.0, 19.25], [-4.24, 2.45, 20.96], [-2.12, 1.22, 24.07], [-4.24, 0.0, 25.77], [-4.24, 2.45, 27.8], [-2.12, 1.22, 29.46], [-4.24, 0.0, 31.18], [-4.24, 2.45, 32.9], [-2.1, 1.27, 34.61], [-4.24, -0.13, 36.51], [-4.23, 2.48, 38.25], [-4.24, 4.9, 6.75], [-6.36, 3.68, 8.45], [-6.36, -1.22, 10.47], [-4.24, 4.9, 12.13], [-6.36, 3.67, 13.85], [-6.36, -1.22, 15.57], [-4.24, 4.9, 17.22], [-6.36, 3.67, 19.25], [-6.36, -1.22, 20.96], [-4.24, 4.9, 24.07], [-6.36, 3.67, 25.77], [-6.36, -1.22, 27.8], [-4.24, 4.9, 29.46], [-6.36, 3.67, 31.18], [-6.36, -1.22, 32.9], [-4.25, 4.9, 34.6], [-6.35, 3.7, 36.5], [-6.13, -1.22, 38.62], [-8.48, -2.45, 6.75], [-10.6, -3.67, 8.45], [-10.61, -1.22, 10.47], [-8.49, -2.45, 12.13], [0.0, 0.0, 13.85], [0.0, 2.45, 15.57], [-8.49, -2.45, 17.22], [0.0, 0.0, 19.25], [0.0, 2.45, 20.96], [-8.49, -2.45, 24.07], [0.0, 0.0, 25.77], [0.0, 2.45, 27.8], [-8.49, -2.45, 29.46], [0.0, 0.0, 31.18], [0.0, 2.45, 32.9], [-8.49, -2.4, 34.63], [-0.02, 7.21, 36.6], [-10.56, -1.2, 38.5], [-10.6, 1.23, 6.75], [-2.12, 3.68, 8.45], [-2.12, 6.13, 10.47], [0.0, 4.9, 12.13], [-2.12, 3.67, 13.85], [-2.12, 6.12, 15.57], [0.0, 4.9, 17.22], [-2.12, 3.67, 19.25], [-2.12, 6.12, 20.96], [0.0, 4.9, 24.07], [-2.12, 3.67, 25.77], [-2.12, 6.12, 27.8], [0.0, 4.9, 29.46], [-2.12, 3.67, 31.18], [-2.12, 6.12, 32.9], [-10.61, 1.28, 34.63], [-2.12, 3.7, 36.5], [-2.28, 6.15, 38.58], [-4.22, 0.59, 50.78], [-1.57, 6.1, 50.66], [-1.57, 0.59, 48.32], [-4.23, -1.25, 48.4], [-4.22, 0.59, 45.84], [-1.57, 6.1, 45.84], [-1.59, 0.61, 43.44], [-4.22, -1.23, 43.23], [-4.22, 0.52, 40.67], [-1.46, 6.08, 41.22], [-9.53, -3.08, 50.78], [-6.88, 2.43, 50.66], [-6.87, 4.26, 48.32], [-9.53, 2.43, 48.4], [-9.52, -3.09, 45.84], [-6.87, 2.43, 45.84], [-6.86, 4.24, 43.44], [-9.55, 2.43, 43.29], [-9.54, -3.09, 40.81], [-6.81, 2.41, 41.1], [-4.22, 4.27, 50.78], [-1.57, 2.43, 50.66], [-1.57, 4.26, 48.32], [-4.23, 2.43, 48.4], [-4.22, 4.26, 45.84], [-1.57, 2.43, 45.84], [-1.58, 4.24, 43.45], [-4.22, 2.41, 43.2], [-4.23, 4.31, 40.73], [-1.63, 2.43, 41.09], [-9.53, 0.59, 50.78], [-6.88, -1.25, 50.66], [-6.87, 0.59, 48.32], [-9.53, -1.25, 48.4], [-9.52, 0.59, 45.84], [-6.87, -1.25, 45.84], [-6.85, 0.61, 43.45], [-9.5, -1.25, 43.29], [-9.51, 0.59, 40.81], [-7.0, -1.25, 41.24]], "largest_force_eV_per_A": 0.068}, "notes_on_the_results": {"warnings": ["The Fermi level has reached r²SCAN's own conduction band, whose carriers hold it back, so the barriers are less sure. The edges are read just behind the relaxed atoms.", "A negative barrier's size isn't reliable, since the edges were corrected after the charge had settled, and the k-mesh misses the band's extremum. It means that there is little or no barrier, and that the other is about the gap."]}, "run_times": ["structure search with the learned potential PET-MAD and D3 (130 atoms): 149 s on 16 vCPUs (AMD EPYC).", "r²SCAN+rVV10 potentials and edges of a bulk crystal in our DFT code (9 atoms): 9 s on 16 vCPUs (AMD EPYC).", "HSE06 band edges of a bulk crystal in our DFT code (9 atoms): 17 s on 16 vCPUs (AMD EPYC).", "r²SCAN+rVV10 relaxation of a slab in our DFT code, 2 runs (90 to 130 atoms): 86 to 454 s each on 16 vCPUs (AMD EPYC, Intel Xeon).", "r²SCAN+rVV10 single point of a slab in our DFT code (130 atoms): 279 s on 60 vCPUs (AMD EPYC).", "r²SCAN+rVV10 single point of a slab in our DFT code (90 atoms): 412 s on 16 vCPUs (Intel Xeon).", "r²SCAN+rVV10 relaxation of a slab in our DFT code (40 atoms): 71 s on 16 vCPUs (AMD EPYC).", "r²SCAN+rVV10 single point of a slab in our DFT code (40 atoms): 139 s on 16 vCPUs (AMD EPYC)."]}